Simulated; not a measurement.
{"material": "I4/mmm TiAl₃(101) on Pnma Sr₃GeO(100)", "family": "metals on semiconductors and insulators", "design": {"substrate": "Sr3GeO", "film": "TiAl3", "fit": 1}, "method": "One abrupt interface between two stoichiometric slabs in vacuum, at 0 K, with the film strained to the substrate. Indices are on the axes of each space group's standard setting. Each crystal was relaxed beforehand in r²SCAN+rVV10 in VASP. The learned potential PET-MAD ranked its faces and endings, and with D3 chose the arrangement, and but for magnetic metals and some other magnets set the film's thinning and inner displacements and each slab's far face, which DFT holds as they are. r²SCAN+rVV10 in our DFT code (PAW, 480 eV, dipole correction) relaxed up to 6 Å on each side of the interface, and the same atoms of each slab alone, for up to three pairs of endings. The values are those of the pair with the highest work of separation less the cost of its two cuts, which is the potential's less what the bare slabs gain in DFT. Band edges are those of the unstrained bulk crystals in HSE06, plus any spin–orbit shift from r²SCAN in VASP, lined up by the atoms' potentials in each slab's middle, and followed to the interface along any field there.", "check_against_measurements": {"summary": "The barriers were compared with published measurements on 249 pairs, whatever face was measured and with a pair's two barriers related by its measured gap, and were 0.45 eV off for electrons and 0.53 for holes (root mean square), with the largest misses on wide gaps. Their differences between two substrates under one metal beat predicting none, though for electrons only narrowly without the gaps of over 5 eV, but those between two metals on one substrate didn't: they were 0.44 eV off against 0.38, though 70% of those measured at 0.2 eV or more had the right sign. The works were compared with those of 62 pairs, mostly from liquid drops on ceramics or glass and then raised by 28% (the median by which the solid metals' calculated surface energies exceed their liquids' measured surface tensions), and were 0.76 J/m² too high on average, most of all on nitrides, SiC and diamond, and their differences were worse than predicting none (1.04 against 0.54 J/m²). The dipole is unchecked. Where two metals' barriers were calculated to differ by 0.65 eV or more, the measured difference was typically a third of that, so a ranking of metals is the calculation's, and may not hold in real contacts. The 25 electron barriers that were calculated at 0.6 eV or less, with 1.5 eV or more for holes, were 0.5 eV too low on average. About a fifth of the library was added after this comparison: most of its magnets, ordered alloys and semimetals, every crystal of over 24 atoms, and those with Pr, Nd or a noble gas. Eleven electron barriers with those metals, seven of them Cr's, were then 0.77 eV off, or 0.43 without Cr on BN, which was 2.2 eV too low. Three more were stopped unfinished.", "properties": {"electron barrier": {"bar": "missed, with an error in a change of substrate of 0.63 eV, against a bar of 0.40 and 1.31 for predicting no change", "least_change_taken_as_resolved": "0.65 eV"}, "hole barrier": {"bar": "missed, with an error in a change of substrate of 0.80 eV, against a bar of 0.40 and 1.71 for predicting no change", "least_change_taken_as_resolved": "0.8 eV"}}, "failed": {"a barrier's change between two metals on one substrate": "an error of 0.44 eV, against a bar of 0.40 and 0.38 for predicting no change", "work of separation": "an error in a change of 1.04 J/m², against a bar of 0.45 and 0.54 for predicting no change"}}, "known_limit": "Against measurements of liquid metals on crystals with a gap, this method's works of separation did worse than predicting no change. They are those of ideal, clean faces, and can be many times the measured ones, above all on diamond, SiC and nitrides.", "warnings": ["Nothing tests how far the two crystals would react in time, or whether this interface could be grown. Other faces, endings or oxygen contents can give very different values."], "caution": "Some of these results are doubtful; see the notes after them.", "substrate": {"formula": "Sr3GeO", "space_group": "Pnma", "lattice_lengths_A": [7.117, 10.069, 7.128], "face": "(100)", "cells_in_the_ending": 1, "outer_planes_before_relaxing": "Sr, Sr at 0.3 Å, Sr₂Ge₂O₂ at 2.0 Å (the cut goes through a plane of Sr₂, and leaves it partly filled, with Sr)", "on_the_relaxed_bare_face": "each element's outermost atom lies at a depth of 0.0 Å for Sr, 1.2 Å for O and 1.6 Å for Ge", "hse06_gap_eV": 0.66, "r2scan_rvv10_gap_without_spin_orbit_coupling_eV": 0.51, "spin_orbit_coupling_included": true, "bare_ionisation_energy_eV": 1.93, "bare_electron_affinity_eV": 1.27}, "film": {"formula": "TiAl3", "space_group": "I4/mmm", "lattice_lengths_A": [3.816, 3.816, 8.548], "face": "(101)", "cells_in_the_ending": 1, "outer_planes_before_relaxing": "Al, Al at 0.9 Å, Ti at 1.7 Å, Al at 2.6 Å", "on_the_relaxed_bare_face": "each element's outermost atom lies at a depth of 0.0 Å for Al and 1.6 Å for Ti", "note": "The lattice lengths are the unstrained crystal's, and the bare levels the strained film's.", "bare_work_function_eV": 4.05}, "fit": "8 cells of TiAl₃(101) on 2 of Sr₃GeO(100), with [11-1] along [010], in 143.5 Å² and 268 atoms; the film is strained by +2.8% and −2.3% in the plane and +0.3% along its normal", "values": {"electron_barrier_eV": 0.66, "hole_barrier_eV": -0.0, "work_of_separation_J_per_m2": 1.35, "shortest_distance_across_A": 1.82, "interface_dipole_eV": 2.12}, "standard_errors": {"electron_barrier_eV": 0.2, "hole_barrier_eV": 0.2, "interface_dipole_eV": 0.2}, "definitions": {"electron_barrier_eV": "The substrate's conduction edge less the Fermi level.", "hole_barrier_eV": "The Fermi level less the substrate's valence edge.", "work_of_separation_J_per_m2": "The energy to part the interface into two relaxed slabs, with the film still strained.", "shortest_distance_across_A": "The shortest distance between an atom of the substrate and one of the film.", "interface_dipole_eV": "How far joining raises the film's levels against the substrate's, from where a common vacuum level puts them.", "standard_errors": "Rough allowances for tied endings, a field in a slab, charge in r²SCAN's bands or a semimetal's gap on the k-mesh. They aren't statistical, and leave out the method's own error."}, "search": ["the learned potential PET-MAD, with D3's dispersion, relaxed 96 placings of 4 pairs of endings, and has a work of separation of 1.46 J/m² for this one", "Sr₃GeO ends, before relaxing and in one cell of its face, in Sr, Sr at 0.3 Å, Sr₂Ge₂O₂ at 2.0 Å (the cut goes through a plane of Sr₂, and leaves it partly filled, with Sr)", "TiAl₃ ends, before relaxing and in one cell of its face, in Al, Al at 0.9 Å, Ti at 1.7 Å, Al at 2.6 Å"], "other_endings": ["in the same DFT with Sr₃GeO ending in Sr₂, Sr₂Ge₂O₂ at 1.6 Å, which ranks 0.04 J/m² behind: electron barrier 0.68 eV, hole barrier −0.02 eV, dipole +2.07 eV and work of separation 1.26 J/m², with a bare ionisation energy of 1.96 eV for Sr₃GeO and Al–Ge nearest across (its joined cell's furthest atom, of Al, moved 2.96 Å; less sure, for charge in r²SCAN's own bands, a negative barrier and a rearranged joined cell)", "in the same DFT with Sr₃GeO ending in Sr₂, Sr₂Ge₂O₂ at 1.6 Å and TiAl₃ ending in Al, Ti at 0.9 Å, Al at 1.7 Å, Al at 2.6 Å, which ranks 0.08 J/m² behind: electron barrier 0.78 eV, hole barrier −0.12 eV, dipole +2.37 eV and work of separation 1.21 J/m², with a bare ionisation energy of 1.96 eV for Sr₃GeO, a bare work function of 4.46 eV for TiAl₃ and Al–Ge nearest across (its joined cell's furthest atom, of Ge, moved 2.26 Å; less sure, for charge in r²SCAN's own bands, a negative barrier, a rearranged joined cell and the start of a reaction or of mixing)"], "bonding": "shortest distance across 1.82 Å (Al–O, the film's atom first); contacts within 1.17 times their covalent radii and 0.7 Å of both atoms' shortest: Al–O 0.7 per nm² at 1.82 Å, Al–Ge 2.8 per nm² at 2.47–2.71 Å, Al–Sr 14.6 per nm² at 3.03–3.63 Å, Ti–Sr 2.8 per nm² at 3.29–3.66 Å", "structure": {"cell_A": [[0.0, 10.069, 0.0], [-14.256, 0.0, 0.0], [0.0, 0.0, 51.84]], "symbols": "Sr Sr Ge Sr O O Sr Ge Sr Sr Sr Sr Ge Sr O O Sr Ge Sr Sr Sr Sr Ge Sr O O Sr Ge Sr Sr Sr Sr Ge Sr O O Sr Ge Sr Sr Sr Sr Ge Sr O O Sr Ge Sr Sr Sr Sr Ge Sr O O Sr Ge Sr Sr Sr Sr Ge Sr O O Sr Ge Sr Sr Sr Sr Ge Sr O O Sr Ge Sr Sr Sr Sr Ge Sr O O Sr Ge Sr Sr Sr Sr Ge Sr O O Sr Ge Sr Sr Sr Sr Ge Sr O O Sr Ge Sr Sr Sr Sr Ge Sr O O Sr Ge Sr Sr Sr Sr Ge Sr O O Sr Ge Sr Sr Sr Sr Ge Sr O O Sr Ge Sr Sr Al Ti Al Al Al Ti Al Al Al Ti Al Al Al Ti Al Al Al Ti Al Al Al Ti Al Al Al Ti Al Al Al Ti Al Al Al Ti Al Al Al Ti Al Al Al Ti Al Al Al Ti Al Al Al Ti Al Al Al Ti Al Al Al Ti Al Al Al Ti Al Al Al Ti Al Al Al Ti Al Al Al Ti Al Al Al Ti Al Al Al Ti Al Al Al Ti Al Al Al Ti Al Al Al Ti Al Al Al Ti Al Al Al Ti Al Al Al Ti Al Al Al Ti Al Al Al Ti Al Al Al Ti Al Al Al Ti Al Al Al Ti Al Al", "substrate_atoms": 140, "positions_from_the_learned_potential_A": [[-0.95, 5.04, 6.67], [-6.02, 0.03, 6.72], [-14.15, 7.49, 8.19], [-3.35, 2.51, 7.88], [-3.9, 10.05, 7.97], [-3.11, 5.01, 7.9], [-3.77, 7.48, 7.86], [-7.12, 2.48, 8.22], [-1.66, 9.83, 9.48], [-1.8, 5.29, 9.9], [-5.16, 0.21, 10.06], [-5.34, 4.81, 9.73], [-3.54, 7.58, 11.47], [-0.36, 2.49, 11.53], [-7.16, 10.06, 11.59], [-7.12, 5.02, 11.6], [-6.74, 7.55, 11.6], [-3.6, 2.58, 11.65], [-1.95, 9.77, 13.18], [-1.95, 5.33, 13.18], [-5.52, 0.29, 13.52], [-5.52, 4.74, 13.52], [-0.03, 7.55, 15.01], [-3.16, 2.52, 15.08], [-3.56, 0.0, 15.13], [-3.56, 5.03, 15.13], [-3.97, 7.55, 15.17], [-7.1, 2.52, 15.24], [-1.61, 9.77, 16.73], [-1.61, 5.33, 16.73], [-5.17, 0.29, 17.08], [-5.17, 4.74, 17.08], [-3.54, 7.55, 18.57], [-0.41, 2.52, 18.64], [-7.13, 0.0, 18.68], [-7.13, 5.03, 18.68], [-6.72, 7.55, 18.73], [-3.59, 2.52, 18.8], [-1.95, 9.77, 20.29], [-1.95, 5.33, 20.29], [-5.52, 0.29, 20.63], [-5.52, 4.74, 20.63], [-0.03, 7.55, 22.12], [-3.16, 2.52, 22.2], [-3.56, 0.0, 22.24], [-3.56, 5.03, 22.24], [-3.97, 7.55, 22.29], [-7.1, 2.52, 22.36], [-1.61, 9.77, 23.85], [-1.61, 5.33, 23.85], [-5.17, 0.29, 24.19], [-5.17, 4.74, 24.19], [-3.46, 7.53, 25.68], [-0.52, 2.54, 25.77], [-7.08, 10.04, 25.76], [-7.09, 5.06, 25.8], [-6.62, 7.53, 25.86], [-3.67, 2.55, 25.95], [-1.99, 9.85, 27.54], [-1.91, 5.24, 27.89], [-5.51, 0.26, 27.84], [-5.43, 4.9, 28.12], [-14.17, 7.46, 29.01], [-3.4, 2.38, 29.88], [-3.61, 0.1, 29.23], [-3.59, 5.19, 29.84], [-3.97, 7.96, 30.01], [-7.27, 2.49, 29.21], [-13.98, 9.84, 31.13], [-8.63, 5.02, 30.6], [-8.08, 5.04, 6.67], [-13.15, 0.03, 6.72], [-7.03, 7.49, 8.19], [-10.48, 2.51, 7.88], [-11.02, 10.05, 7.97], [-10.24, 5.01, 7.9], [-10.9, 7.48, 7.86], [-14.25, 2.48, 8.22], [-8.79, 9.83, 9.48], [-8.93, 5.29, 9.9], [-12.28, 0.21, 10.06], [-12.47, 4.81, 9.73], [-10.67, 7.58, 11.47], [-7.49, 2.49, 11.53], [-0.03, 10.06, 11.59], [-14.25, 5.02, 11.6], [-13.87, 7.55, 11.6], [-10.73, 2.58, 11.65], [-9.08, 9.77, 13.18], [-9.08, 5.33, 13.18], [-12.65, 0.29, 13.52], [-12.65, 4.74, 13.52], [-7.16, 7.55, 15.01], [-10.29, 2.52, 15.08], [-10.69, 0.0, 15.13], [-10.69, 5.03, 15.13], [-11.1, 7.55, 15.17], [-14.23, 2.52, 15.24], [-8.74, 9.77, 16.73], [-8.74, 5.33, 16.73], [-12.3, 0.29, 17.08], [-12.3, 4.74, 17.08], [-10.67, 7.55, 18.57], [-7.53, 2.52, 18.64], [0.0, 0.0, 18.68], [0.0, 5.03, 18.68], [-13.85, 7.55, 18.73], [-10.72, 2.52, 18.8], [-9.08, 9.77, 20.29], [-9.08, 5.33, 20.29], [-12.65, 0.29, 20.63], [-12.65, 4.74, 20.63], [-7.16, 7.55, 22.12], [-10.29, 2.52, 22.2], [-10.69, 0.0, 22.24], [-10.69, 5.03, 22.24], [-11.1, 7.55, 22.29], [-14.23, 2.52, 22.36], [-8.74, 9.77, 23.85], [-8.74, 5.33, 23.85], [-12.3, 0.29, 24.19], [-12.3, 4.74, 24.19], [-10.76, 7.52, 25.65], [-7.35, 2.55, 25.82], [-0.02, 0.02, 25.8], [-0.0, 5.01, 25.76], [-14.05, 7.53, 25.78], [-10.64, 2.5, 25.81], [-9.09, 9.83, 27.17], [-9.07, 5.24, 27.26], [-12.63, 0.22, 27.64], [-12.55, 4.78, 27.48], [-7.2, 7.5, 29.12], [-10.58, 2.38, 29.19], [-10.59, 10.01, 29.03], [-10.69, 5.02, 29.14], [-10.94, 7.6, 29.11], [-14.23, 2.57, 29.19], [-8.61, 9.9, 30.59], [-12.49, 4.98, 30.81], [-5.57, 5.45, 45.17], [-6.66, 2.8, 44.38], [-4.12, 3.98, 43.55], [-5.15, 1.44, 42.63], [-6.2, 3.91, 41.78], [-3.66, 5.11, 40.9], [-4.69, 2.54, 40.04], [-5.73, 5.01, 39.16], [-6.78, 2.44, 38.29], [-4.24, 3.65, 37.42], [-5.26, 1.07, 36.57], [-6.28, 3.55, 35.66], [-3.86, 4.78, 34.76], [-4.88, 2.13, 33.88], [-5.89, 4.67, 32.95], [-6.65, 2.39, 31.72], [-9.13, 1.67, 45.17], [-10.22, 9.09, 44.38], [-7.68, 0.2, 43.55], [-8.71, 7.74, 42.63], [-9.76, 0.14, 41.78], [-7.22, 1.34, 40.9], [-8.25, 8.83, 40.04], [-9.3, 1.23, 39.16], [-10.34, 8.74, 38.29], [-7.77, 9.92, 37.44], [-8.8, 7.33, 36.54], [-9.86, 9.78, 35.79], [-7.28, 0.98, 34.84], [-8.41, 8.47, 33.94], [-9.39, 0.84, 33.39], [-10.71, 7.84, 32.38], [-5.57, 0.41, 45.17], [-6.66, 7.83, 44.38], [-4.12, 9.01, 43.55], [-5.15, 6.48, 42.63], [-6.2, 8.95, 41.78], [-3.66, 0.08, 40.9], [-4.69, 7.57, 40.04], [-5.73, 10.04, 39.16], [-6.78, 7.48, 38.29], [-4.22, 8.66, 37.4], [-5.25, 6.12, 36.56], [-6.3, 8.55, 35.63], [-3.83, 9.74, 34.85], [-4.77, 7.2, 33.77], [-5.99, 9.68, 32.99], [-6.76, 7.39, 31.82], [-9.13, 6.71, 45.17], [-10.22, 4.06, 44.38], [-7.68, 5.24, 43.55], [-8.71, 2.7, 42.63], [-9.76, 5.17, 41.78], [-7.22, 6.37, 40.9], [-8.25, 3.79, 40.04], [-9.3, 6.27, 39.16], [-10.34, 3.7, 38.29], [-7.76, 4.9, 37.44], [-8.79, 2.31, 36.57], [-9.86, 4.75, 35.8], [-7.24, 6.02, 34.78], [-8.34, 3.44, 33.99], [-9.41, 5.86, 33.4], [-10.51, 2.94, 32.45], [-12.69, 2.93, 45.17], [-13.78, 0.28, 44.38], [-11.24, 1.46, 43.55], [-12.28, 9.0, 42.63], [-13.33, 1.39, 41.78], [-10.79, 2.6, 40.9], [-11.82, 0.02, 40.04], [-12.86, 2.49, 39.16], [-13.91, 9.99, 38.29], [-11.39, 1.13, 37.44], [-12.44, 8.64, 36.57], [-13.46, 1.05, 35.67], [-10.92, 2.25, 34.97], [-11.87, 9.75, 34.0], [-12.88, 2.09, 33.15], [-0.87, 6.74, 31.2], [-12.69, 7.97, 45.17], [-13.78, 5.32, 44.38], [-11.24, 6.5, 43.55], [-12.28, 3.96, 42.63], [-13.33, 6.43, 41.78], [-10.79, 7.63, 40.9], [-11.82, 5.05, 40.04], [-12.86, 7.52, 39.16], [-13.91, 4.96, 38.29], [-11.41, 6.16, 37.43], [-12.45, 3.61, 36.56], [-13.53, 6.06, 35.65], [-10.96, 7.28, 34.94], [-11.89, 4.72, 34.03], [-13.09, 7.14, 33.13], [-0.57, 2.96, 31.65], [-2.0, 4.19, 45.17], [-3.09, 1.54, 44.38], [-0.55, 2.72, 43.55], [-1.59, 0.19, 42.63], [-2.64, 2.65, 41.78], [-0.09, 3.85, 40.9], [-1.12, 1.28, 40.04], [-2.17, 3.75, 39.16], [-3.22, 1.18, 38.29], [-0.7, 2.39, 37.41], [-1.71, 9.88, 36.53], [-2.8, 2.28, 35.68], [-0.26, 3.51, 34.71], [-1.3, 0.99, 33.89], [-2.56, 3.27, 33.14], [-3.52, 0.34, 32.37], [-2.0, 9.22, 45.17], [-3.09, 6.57, 44.38], [-0.55, 7.76, 43.55], [-1.59, 5.22, 42.63], [-2.64, 7.69, 41.78], [-0.09, 8.89, 40.9], [-1.12, 6.31, 40.04], [-2.17, 8.78, 39.16], [-3.22, 6.22, 38.29], [-0.7, 7.43, 37.42], [-1.73, 4.83, 36.51], [-2.73, 7.27, 35.59], [-0.22, 8.61, 34.76], [-1.29, 5.87, 33.67], [-2.22, 8.33, 33.03], [-3.44, 5.3, 31.67]], "relaxed_positions_A": [[-0.95, 5.04, 6.67], [-6.02, 0.03, 6.72], [-14.15, 7.49, 8.19], [-3.35, 2.51, 7.88], [-3.9, 10.05, 7.97], [-3.11, 5.01, 7.9], [-3.77, 7.48, 7.86], [-7.12, 2.48, 8.22], [-1.66, 9.83, 9.48], [-1.8, 5.29, 9.9], [-5.16, 0.21, 10.06], [-5.34, 4.81, 9.73], [-3.54, 7.58, 11.47], [-0.36, 2.49, 11.53], [-7.16, 10.06, 11.59], [-7.12, 5.02, 11.6], [-6.74, 7.55, 11.6], [-3.6, 2.58, 11.65], [-1.95, 9.77, 13.18], [-1.95, 5.33, 13.18], [-5.52, 0.29, 13.52], [-5.52, 4.74, 13.52], [-0.03, 7.55, 15.01], [-3.16, 2.52, 15.08], [-3.56, 0.0, 15.13], [-3.56, 5.03, 15.13], [-3.97, 7.55, 15.17], [-7.1, 2.52, 15.24], [-1.61, 9.77, 16.73], [-1.61, 5.33, 16.73], [-5.17, 0.29, 17.08], [-5.17, 4.74, 17.08], [-3.54, 7.55, 18.57], [-0.41, 2.52, 18.64], [-7.13, 0.0, 18.68], [-7.13, 5.03, 18.68], [-6.72, 7.55, 18.73], [-3.59, 2.52, 18.8], [-1.95, 9.77, 20.29], [-1.95, 5.33, 20.29], [-5.52, 0.29, 20.63], [-5.52, 4.74, 20.63], [-0.03, 7.55, 22.12], [-3.16, 2.52, 22.2], [-3.56, 0.0, 22.24], [-3.56, 5.03, 22.24], [-3.97, 7.55, 22.29], [-7.1, 2.52, 22.36], [-1.61, 9.77, 23.85], [-1.61, 5.33, 23.85], [-5.17, 0.29, 24.19], [-5.17, 4.74, 24.19], [-3.45, 7.52, 25.7], [-0.53, 2.54, 25.76], [-7.08, 10.03, 25.74], [-7.1, 5.06, 25.79], [-6.61, 7.52, 25.86], [-3.68, 2.55, 26.01], [-1.99, 9.86, 27.54], [-1.93, 5.23, 27.84], [-5.5, 0.22, 27.83], [-5.43, 4.91, 28.11], [-14.2, 7.46, 29.01], [-3.43, 2.37, 29.86], [-3.62, 0.07, 29.22], [-3.61, 5.17, 29.89], [-3.93, 7.94, 30.02], [-7.27, 2.48, 29.21], [-13.92, 9.82, 31.12], [-8.62, 5.01, 30.6], [-8.08, 5.04, 6.67], [-13.15, 0.03, 6.72], [-7.03, 7.49, 8.19], [-10.48, 2.51, 7.88], [-11.02, 10.05, 7.97], [-10.24, 5.01, 7.9], [-10.9, 7.48, 7.86], [-14.25, 2.48, 8.22], [-8.79, 9.83, 9.48], [-8.93, 5.29, 9.9], [-12.28, 0.21, 10.06], [-12.47, 4.81, 9.73], [-10.67, 7.58, 11.47], [-7.49, 2.49, 11.53], [-0.03, 10.06, 11.59], [-14.25, 5.02, 11.6], [-13.87, 7.55, 11.6], [-10.73, 2.58, 11.65], [-9.08, 9.77, 13.18], [-9.08, 5.33, 13.18], [-12.65, 0.29, 13.52], [-12.65, 4.74, 13.52], [-7.16, 7.55, 15.01], [-10.29, 2.52, 15.08], [-10.69, 0.0, 15.13], [-10.69, 5.03, 15.13], [-11.1, 7.55, 15.17], [-14.23, 2.52, 15.24], [-8.74, 9.77, 16.73], [-8.74, 5.33, 16.73], [-12.3, 0.29, 17.08], [-12.3, 4.74, 17.08], [-10.67, 7.55, 18.57], [-7.53, 2.52, 18.64], [0.0, 0.0, 18.68], [0.0, 5.03, 18.68], [-13.85, 7.55, 18.73], [-10.72, 2.52, 18.8], [-9.08, 9.77, 20.29], [-9.08, 5.33, 20.29], [-12.65, 0.29, 20.63], [-12.65, 4.74, 20.63], [-7.16, 7.55, 22.12], [-10.29, 2.52, 22.2], [-10.69, 0.0, 22.24], [-10.69, 5.03, 22.24], [-11.1, 7.55, 22.29], [-14.23, 2.52, 22.36], [-8.74, 9.77, 23.85], [-8.74, 5.33, 23.85], [-12.3, 0.29, 24.19], [-12.3, 4.74, 24.19], [-10.76, 7.52, 25.68], [-7.33, 2.54, 25.82], [-0.01, 0.02, 25.78], [-0.02, 5.01, 25.76], [-14.06, 7.53, 25.77], [-10.64, 2.51, 25.82], [-9.07, 9.85, 27.19], [-9.06, 5.23, 27.27], [-12.63, 0.21, 27.63], [-12.56, 4.8, 27.48], [-7.22, 7.49, 29.16], [-10.59, 2.39, 29.16], [-10.6, 10.01, 29.02], [-10.7, 5.02, 29.14], [-10.93, 7.6, 29.09], [-14.24, 2.56, 29.19], [-8.65, 9.91, 30.59], [-12.49, 4.97, 30.82], [-5.56, 5.47, 45.22], [-6.65, 2.82, 44.43], [-4.11, 4.0, 43.6], [-5.15, 1.46, 42.67], [-6.2, 3.93, 41.83], [-3.66, 5.13, 40.95], [-4.69, 2.55, 40.08], [-5.73, 5.02, 39.21], [-6.78, 2.46, 38.34], [-4.23, 3.67, 37.45], [-5.25, 1.09, 36.61], [-6.28, 3.55, 35.7], [-3.85, 4.77, 34.77], [-4.9, 2.15, 33.88], [-5.91, 4.69, 33.0], [-6.71, 2.4, 31.74], [-9.13, 1.69, 45.22], [-10.22, 9.11, 44.43], [-7.68, 0.22, 43.6], [-8.71, 7.75, 42.67], [-9.76, 0.15, 41.83], [-7.22, 1.35, 40.95], [-8.25, 8.85, 40.08], [-9.29, 1.25, 39.21], [-10.34, 8.75, 38.34], [-7.78, 9.93, 37.48], [-8.8, 7.34, 36.59], [-9.87, 9.77, 35.81], [-7.28, 0.98, 34.89], [-8.41, 8.46, 33.95], [-9.36, 0.83, 33.42], [-10.69, 7.81, 32.4], [-5.56, 0.43, 45.22], [-6.65, 7.85, 44.43], [-4.11, 9.03, 43.6], [-5.15, 6.5, 42.67], [-6.2, 8.96, 41.83], [-3.66, 0.1, 40.95], [-4.69, 7.59, 40.08], [-5.73, 10.06, 39.21], [-6.78, 7.49, 38.34], [-4.22, 8.68, 37.43], [-5.24, 6.13, 36.58], [-6.3, 8.55, 35.67], [-3.85, 9.74, 34.86], [-4.8, 7.21, 33.79], [-6.0, 9.7, 33.03], [-6.76, 7.41, 31.83], [-9.13, 6.72, 45.22], [-10.22, 4.07, 44.43], [-7.68, 5.26, 43.6], [-8.71, 2.72, 42.67], [-9.76, 5.19, 41.83], [-7.22, 6.39, 40.95], [-8.25, 3.81, 40.08], [-9.29, 6.28, 39.21], [-10.34, 3.72, 38.34], [-7.78, 4.91, 37.48], [-8.79, 2.32, 36.61], [-9.87, 4.75, 35.81], [-7.26, 6.03, 34.83], [-8.32, 3.44, 34.01], [-9.39, 5.83, 33.41], [-10.49, 2.92, 32.45], [-12.69, 2.95, 45.22], [-13.78, 0.3, 44.43], [-11.24, 1.48, 43.6], [-12.28, 9.01, 42.67], [-13.32, 1.41, 41.83], [-10.78, 2.61, 40.95], [-11.81, 0.04, 40.08], [-12.86, 2.51, 39.21], [-13.91, 10.01, 38.34], [-11.39, 1.14, 37.47], [-12.43, 8.65, 36.6], [-13.45, 1.05, 35.69], [-10.91, 2.25, 34.98], [-11.85, 9.73, 34.02], [-12.88, 2.1, 33.18], [-0.86, 6.72, 31.19], [-12.69, 7.98, 45.22], [-13.78, 5.33, 44.43], [-11.24, 6.51, 43.6], [-12.28, 3.98, 42.67], [-13.32, 6.45, 41.83], [-10.78, 7.65, 40.95], [-11.81, 5.07, 40.08], [-12.86, 7.54, 39.21], [-13.91, 4.98, 38.34], [-11.4, 6.17, 37.46], [-12.45, 3.62, 36.59], [-13.54, 6.04, 35.67], [-10.96, 7.26, 34.95], [-11.89, 4.71, 34.04], [-13.07, 7.14, 33.17], [-0.56, 2.91, 31.64], [-2.0, 4.21, 45.22], [-3.09, 1.56, 44.43], [-0.55, 2.74, 43.6], [-1.58, 0.2, 42.67], [-2.63, 2.67, 41.83], [-0.09, 3.87, 40.95], [-1.12, 1.29, 40.08], [-2.17, 3.77, 39.21], [-3.21, 1.2, 38.34], [-0.7, 2.4, 37.44], [-1.71, 9.9, 36.57], [-2.8, 2.27, 35.68], [-0.27, 3.52, 34.73], [-1.25, 0.99, 33.89], [-2.56, 3.24, 33.14], [-3.52, 0.39, 32.39], [-2.0, 9.24, 45.22], [-3.09, 6.59, 44.43], [-0.55, 7.77, 43.6], [-1.58, 5.24, 42.67], [-2.63, 7.7, 41.83], [-0.09, 8.91, 40.95], [-1.12, 6.33, 40.08], [-2.17, 8.8, 39.21], [-3.21, 6.23, 38.34], [-0.69, 7.44, 37.45], [-1.73, 4.85, 36.55], [-2.74, 7.27, 35.61], [-0.2, 8.62, 34.79], [-1.31, 5.9, 33.64], [-2.23, 8.37, 33.08], [-3.44, 5.29, 31.7]], "largest_force_eV_per_A": 0.017}, "notes_on_the_results": {"warnings": ["Sr₃GeO's bare levels, and so the dipole, are those of its partly filled plane, and may be far from a real surface's. So may the line-up, where the crystals hardly bond.", "The Fermi level has reached r²SCAN's own valence band, whose carriers hold it back, so the barriers are less sure. The edges are read just behind the relaxed atoms.", "A negative barrier's size isn't reliable, since the edges were corrected after the charge had settled, and the k-mesh misses the band's extremum. It means that there is little or no barrier, and that the other is about the gap.", "The joined cell has rearranged, moving an atom of Sr in Sr₃GeO by 3.5 Å and an atom of Al in TiAl₃ by 3.3 Å, and another search could end elsewhere.", "The crystals have begun to react or mix, and the values include that. These atoms have lost at least half of their shortest bonds to their own crystal, and are bonded to the other: 1 Sr of Sr₃GeO (from O to Al).", "Alone, the slab of Sr₃GeO has rearranged, moving an atom of Sr by 1.2 Å. Its bare levels are that slab's, and the work is measured against it."]}, "run_times": ["structure search with the learned potential PET-MAD and D3 (268 atoms): 976 s on 16 vCPUs (AMD EPYC).", "r²SCAN+rVV10 potentials and edges of a bulk crystal in our DFT code (20 atoms): 9 s on 16 vCPUs (AMD EPYC).", "HSE06 band edges of a bulk crystal in our DFT code (20 atoms): 9 s on 60 vCPUs (AMD EPYC).", "r²SCAN+rVV10 relaxation of a slab in our DFT code, 7 runs (128 to 268 atoms): 195 to 1,743 s each on 16 vCPUs (AMD EPYC, Intel Xeon).", "r²SCAN+rVV10 single point of a slab in our DFT code, 3 runs (268 atoms): 304 to 577 s each on 60 vCPUs (AMD EPYC, Intel Xeon).", "r²SCAN+rVV10 single point of a slab in our DFT code, 4 runs (128 to 140 atoms): 147 to 414 s each on 16 vCPUs (Intel Xeon)."]}